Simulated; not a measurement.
{"property": "segregation of a dopant, solute or vacancy to a planar fault", "host": "C", "host_structure": "diamond-cubic", "fault": "intrinsic stacking fault on (1 1 1)", "guest": "V on a site of C, at a charge of +1", "series": ["Guests on sites of C at the intrinsic stacking fault on (1 1 1) in diamond-cubic C"], "definition": "A segregation energy is that of the cell with the guest at a site, less that with it at the reference, 10.6 Å from the fault's middle. A negative one means that the fault binds the guest. The cell has a uniform background of opposite charge, and no free carriers. The record is for this charge alone, which needn't be the stable one.", "method": "r²SCAN in VASP 6.6.1, with plane waves and PAW, in a fixed periodic cell of 264 sites, in which the faults lie 23 Å apart and the guest 8.7 Å from its images. The learned potential PET-MAD, which knows no charge, relaxed 24 starts, with the guest or its neighbours pushed off each site. r²SCAN relaxed every atom, from each ideal site and from a form off it, and from six pushes of the guest or a neighbour, shaken and without symmetry. It took the PAW files C and V_sv, and our own optimiser moved the atoms. Any Bader charges are critic2's, on VASP's grid, and any moments are within the PAW spheres. The plane waves had a cutoff of 500 eV, with Gaussian smearing of 0.01 eV, and energies are taken to zero width. The k-mesh was 3×3×1, shifted off Γ. Each final structure was run with and without spin, unless it had closed shells and a gap of over 0.4 eV, and the lower state kept. HSE06 and PBEsol repeated the main sites as single points on r²SCAN's structures, at 500 and 500 eV. The structures were scaled by 0.998 for PBEsol, which brings the pure host to that functional's own volume. HSE06 began from r²SCAN's spin, at the one k-point (¼, ¼, ¼) and with a coarser grid for the orbitals, and its energies add r²SCAN's change from those to its own mesh and grid. There is no spin–orbit coupling, and no vibration or temperature. Neighbours are listed out to 1.88 Å, or to 1.22 times the nearest one's distance if that is more. The clean fault's and the perfect crystal's values are from smaller cells, with their own meshes and cutoffs. VASP's warning BRMIX is harmless where it comes from starting a charged cell with neutral atoms' densities.", "known_errors": "No segregation energy has been checked against a measurement. Wider or longer cells moved ten guests' energies by 0.003 eV (3%) on average, and at most by 0.019. A search with about three times the starts, and harder shakes, changed one of 32 cases drawn at random by over 0.01 eV: an interstitial H, by 0.08. None of those guests had a lone pair. Any checks and tests that are quoted were made in another program, our DFT code, on like cells. On 33 cases in semiconductors, the two programs' segregation energies differed on average by 0.005 eV (2%) in r²SCAN and 0.004 (2%) in HSE06, and at most by 0.04 of 1.5 eV.", "doubts": ["Some of these results are doubtful; see the notes after them."], "sites": [{"height_ang": -0.26, "r2SCAN": {"without_the_guest": {"stacking": "hexagonal", "neighbours_ang": "3 C at 1.545, 1 C at 1.564"}, "neighbours_ang": "3 C at 1.768, 1 C at 2.027, 1 C at 2.121", "move_off_the_site_ang": 0.56, "bader_charge_e": 1.5, "gap_on_a_mesh_that_misses_the_band_edges_eV": 1.29}}, {"height_ang": -1.82, "r2SCAN": {"without_the_guest": {"stacking": "hexagonal", "neighbours_ang": "3 C at 1.543, 1 C at 1.564"}, "neighbours_ang": "1 C at 1.774, 3 C at 1.808", "move_off_the_site_ang": 0.05, "bader_charge_e": 1.5, "gap_on_a_mesh_that_misses_the_band_edges_eV": 0.65}}, {"height_ang": -2.34, "r2SCAN": {"without_the_guest": {"stacking": "cubic", "neighbours_ang": "4 C at 1.542"}, "neighbours_ang": "3 C at 1.767, 1 C at 2.038, 1 C at 2.089", "move_off_the_site_ang": 0.56, "bader_charge_e": 1.5, "gap_on_a_mesh_that_misses_the_band_edges_eV": 1.32}}, {"height_ang": -3.88, "r2SCAN": {"without_the_guest": {"stacking": "cubic", "neighbours_ang": "4 C at 1.541"}, "neighbours_ang": "3 C at 1.755, 1 C at 2.071", "move_off_the_site_ang": 0.54, "bader_charge_e": 1.5, "gap_on_a_mesh_that_misses_the_band_edges_eV": 1.48}}, {"height_ang": -10.05, "r2SCAN": {"without_the_guest": {"stacking": "cubic", "neighbours_ang": "4 C at 1.542"}, "neighbours_ang": "3 C at 1.758, 1 C at 2.071", "move_off_the_site_ang": 0.54, "bader_charge_e": 1.5, "gap_on_a_mesh_that_misses_the_band_edges_eV": 1.34}}, {"height_ang": 10.57, "role": "the reference", "stands_at_eV": 0.0, "r2SCAN": {"without_the_guest": {"stacking": "cubic", "neighbours_ang": "4 C at 1.542"}, "neighbours_ang": "3 C at 1.758, 1 C at 2.071", "move_off_the_site_ang": 0.54, "bader_charge_e": 1.5, "gap_on_a_mesh_that_misses_the_band_edges_eV": 1.33}}], "clean_fault_r2SCAN": {"energy_mJ_per_m2": 287, "expansion_along_the_normal_ang": 0.058, "volume_for_each_site_ang3": 5.66}, "perfect_crystal_r2SCAN": {"space_group": "Fd-3m (227)", "unstrained_cell_to_which_the_indices_refer": {"a_ang": 3.561, "b_ang": 3.561, "c_ang": 3.561, "alpha": 90.0, "beta": 90.0, "gamma": 90.0}, "bulk_modulus_at_fixed_shape_and_sites_GPa": 452, "unstrained_gap_on_its_own_denser_mesh_eV": 4.36}, "structures_r2SCAN": {"about": "The atoms are those nearest the guest, in Å from it, with z along the fault's normal.", "cell_ang": [[7.554, -4.361, 0.0], [0.0, 8.722, 0.0], [0.0, 0.0, 22.672]], "at_a_height_of_-0.26_ang": ["V 0.000 0.000 0.000", "C 0.000 -1.768 -0.018", "C -1.531 0.884 -0.018", "C 1.532 0.884 -0.018", "C 0.000 0.000 2.027", "C 0.000 0.000 -2.121", "C 1.341 0.774 1.525", "C 0.000 -1.548 1.525", "C -1.341 0.774 1.525", "C 2.586 0.012 -0.577", "C -1.282 -2.245 -0.577", "C 1.283 -2.245 -0.577", "C -2.585 0.012 -0.577", "C -1.303 2.234 -0.577", "C 1.303 2.234 -0.577"], "at_the_reference": ["V 0.000 0.000 0.000", "C 0.999 1.174 -0.843", "C -0.517 -1.452 -0.843", "C -0.529 0.305 1.652", "C -1.689 0.975 -0.697", "C 2.122 0.275 -0.202", "C 0.823 -1.976 -0.202", "C 0.812 -0.469 1.936", "C 2.077 0.275 1.374", "C 0.800 -1.937 1.375", "C 2.088 -1.206 -0.722", "C 0.852 2.496 -0.196", "C -1.736 -1.987 -0.196", "C -0.460 1.752 1.947", "C -1.747 -0.478 1.947", "C 0.860 1.009 -2.308", "C -0.444 -1.249 -2.308"]}, "notes_on_the_results": {"doubts": ["The lowest form found isn't the same at every site, so a lower one may have been missed at some."]}, "run_times": ["r²SCAN relaxation of the perfect crystal, in VASP (2 atoms): 87 s on 16 vCPUs (AMD EPYC).", "r²SCAN relaxation of a fault, with single points of it and of the perfect crystal, in VASP (22 atoms): 213 s on 32 vCPUs (AMD EPYC).", "a search of a guest's sites and forms on the learned potential PET-MAD (264 atoms): 366 s on 16 vCPUs (Intel Xeon).", "r²SCAN runs of the wide cell without a guest, in VASP, 2 runs (264 atoms): 725 to 15,160 s each on 32 vCPUs (AMD EPYC).", "r²SCAN relaxation and single point of a guest at one site, in VASP, 48 runs (264 atoms): 6,933 to 16,791 s each on 32 vCPUs (AMD EPYC, Intel Xeon).", "HSE06 single points on r²SCAN's structures, in VASP, 3 runs (264 atoms): 1,578 to 2,533 s each on 32 vCPUs (AMD EPYC).", "PBEsol search for the perfect crystal's volume, in VASP (2 atoms): 15 s on 16 vCPUs (AMD EPYC).", "PBEsol single points on r²SCAN's structures, in VASP, 3 runs (264 atoms): 685 to 3,808 s each on 32 vCPUs (AMD EPYC)."]}